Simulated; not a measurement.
{"formula": "Cs2Y6N2Te7", "space_group": "C2/m", "property": "Bader charges", "method": {"name": "r²SCAN+rVV10, with Bader's analysis of the density", "program": "our DFT code", "known_error": "In our tests on over 100 crystals, our DFT code's and VASP's mean charges of an element differed by 0.01 e in the median, and by about 0.3 e at most, in perchlorates, where our DFT code's match a calculation with all the electrons."}, "notes": ["Sites are numbered by element in the order of the structure's list, and are given only where an element's atoms differ by 0.05 e or more.", "A Bader charge is not an oxidation state: in a salt it's usually smaller, and in an alloy it also counts how the atoms share the space.", "Our own script averages the atoms' charges, and gives any maximum of the density on a bond between two like atoms of a non-metal or metalloid to those atoms.", "The values leave out spin–orbit coupling.", "The remaining notes are on the crystal's structure and ground state.", "Without spin–orbit coupling, a narrow gap in r²SCAN+rVV10 of a compound of Sb, Te, Hg or Tl can be too wide as well as too narrow.", "With spin–orbit coupling a gap in r²SCAN+rVV10 is usually too narrow, so it needn't be nearer the real one than the gap without."], "structure": {"cell": {"a": 23.864, "b": 4.191, "c": 11.353, "beta": 103.77}, "sites": [["Cs", "4i", 0.0655, 0, 0.6969], ["Y", "4i", 0.1653, 0, 0.3892], ["Y", "4i", 0.2156, 0, 0.1296], ["Y", "4i", 0.4089, 0, 0.8632], ["N", "4i", 0.1377, 0, 0.1941], ["Te", "2a", 0, 0, 0], ["Te", "4i", 0.2396, 0, 0.6615], ["Te", "4i", 0.3359, 0, 0.0595], ["Te", "4i", 0.4241, 0, 0.5946]], "relaxed_in": "r²SCAN+rVV10", "starting_structure": "a guess, made by putting other elements into another crystal's structure, and relaxing or resizing it with learned potentials"}, "values": {"mean_charges_e": {"Cs": 0.78, "Y": 1.9, "N": -1.83, "Te": -1.33}, "charges_of_unlike_sites_e": {"Y1": 1.87, "Y2": 1.86, "Y3": 1.97}, "mean_basin_volumes_Å3": {"Cs": 39.5, "Y": 15.9, "N": 17.0, "Te": 49.0}}, "ground_state": {"method": "r²SCAN+rVV10", "program": "our DFT code", "energy_above_hull_meV_per_atom": 0, "magnetic_order": "none"}, "run_times": {"this_property": ["Our DFT code, r²SCAN+rVV10 single point with Bader charges (17 atoms, 90 k-points): 14 s on 16 vCPUs (AMD EPYC)."]}}